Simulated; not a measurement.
{"subject": "The ideal tensile strength of the Σ5 (310)[001] symmetric tilt boundary of Cu (fcc), with P in place of Cu", "series": ["Tensile strength of the Σ5 (310)[001] symmetric tilt boundary of Cu (fcc) with guests, at 4.9 atoms per nm²", "Tensile strength of grain boundaries of Cu (fcc) with P"], "method": "Plane-wave PAW DFT in VASP 6.6.1 (our patched build, which its runs name), at 0 K, without vibrations or spin–orbit coupling. A periodic bicrystal is stretched along its boundaries' normal, with its width held at the bulk's and no shear strain, and its atoms are relaxed at each step. The strength is the highest normal stress on that path. r²SCAN, PBEsol and RPBE each have a path of their own, on their own lattice and with their own random shaking. The cell is too small for a crack or a dislocation to start locally, so this is an ideal strength, far above a real one. The cell has 40 sites, is 3.6 Å across at its narrowest, and has two equivalent boundaries about 12 Å apart. Their starting form was proposed by a search on potentials, relaxed by DFT in our DFT code, and scaled to VASP's lattice. Strains count from that clean cell's height. Each boundary has one P atom for every 0.20 nm², started at the site that was lowest for it in a wider cell, though another may be lower at this coverage. Whether so much would gather there isn't tested. A large guest's path starts compressed, and that of a small one on a site may start stretched. The clean boundary is pulled in the same cell, which may be wider than its smallest repeat, and so weaker. The steps are of 3% strain, until the stress has fallen by a fifth, or for three steps after its highest. A bicrystal goes on past such a fall while it has slid more than it has opened, and for up to six steps after its highest while its stress is rising again. Two more, of 1.5% and 0.75%, then start from the highest point so far, and from any earlier peak that it fell a fifth from. Each step's start is shaken by 0.02 Å, and relaxed without symmetry, by an optimiser of ours, to 0.008 eV/Å, or until its stress is 30% under the highest. So a stress that is marked as not fully relaxed shows only where we stopped, and might have fallen to nothing. No test for saddles follows, and the highest point usually lies slightly past an instability. The datasets are Cu and P, the cutoff is 450 eV, and the Gaussian smearing is 0.15 eV. The bicrystal's mesh is 8×5×1. Stresses are corrected for the basis's own (Pulay) stress, which was found from the bulk's energies, and is +0.9 GPa in r²SCAN. The k-points that are listed for the lattice's runs are counted before the crystal's symmetry reduced them. The paths have no spin.", "known_errors": "In our tests, other shaking and a finer k-mesh changed 15 strengths of six boundaries by a median 2%, but one by over 10% (Cu with Bi), and moved Cu's stresses before the peak by up to 9% of its strength, and Al's by about 5%. Merely rerunning an Ir boundary that rearranges changed its strength by up to 12%. Doubling the cell's narrow side lowered the strength of Mo's Σ5 (310) by 11%, and made the Σ3 (111) of Mo and W give way sooner too, but didn't change that of NiAl's Σ5 (310). A second code, our DFT code, with the unstretched cell's height and shear relaxed, gave seven r²SCAN strengths from 5% lower to 0.5% higher. ", "lab_check": "This sort passed its lab check, of the sign of a guest's effect in metals, but with no margin. By the median of two or three boundaries, r²SCAN had the right sign for 36 of 37 pairs of guest and metal that mechanical tests find embrittled, and for 4 of 6 that they find strengthened. Three of those six changes are within 2% of zero, and it wrongly has Th weaken Ir by about 30%. Two more pairs had too few values. Most of the measurements are loose, and the strengths' sizes are unchecked.", "the_clean_boundary": {"strain_percent_and_stress_GPa": {"r²SCAN": [[0.0, 1.0], [3.0, 5.9], [6.0, 10.0], [9.0, 12.5], [12.0, 15.1], [15.0, 17.3], [15.75, 17.5], [16.5, 10.7, "not fully relaxed"], [18.0, 11.9, "not fully relaxed"], [21.0, 11.5, "not fully relaxed"], [24.0, 10.8, "not fully relaxed"]], "PBEsol": [[0.0, 0.9], [3.0, 6.2], [6.0, 10.4], [9.0, 13.7], [12.0, 16.0], [15.0, 18.0], [16.5, 18.6], [17.25, 11.4, "not fully relaxed"], [18.0, 12.5, "not fully relaxed"]], "RPBE": [[0.0, 0.6], [3.0, 4.5], [6.0, 7.5], [9.0, 9.6], [12.0, 11.4], [15.0, 12.7], [15.75, 12.6], [16.5, 8.4, "not fully relaxed"], [18.0, 8.3, "not fully relaxed"]]}, "strength_GPa": {"r²SCAN": 17.5, "PBEsol": 18.6, "RPBE": 12.7}, "r²SCAN_at_the_highest_stress": {"mean_sideways_stress_GPa": 12.2, "shear_stress_on_the_plane_GPa": 0.0}, "r²SCAN_structures": {"most_stretched_bond": {"atoms": "Cu–Cu", "length_A": {"at_0_percent": 2.89, "at_the_highest_stress": 4.15}, "its_nearer_atom_from_a_boundary_A": 0.0}, "roomiest_hole": {"at_0_percent": {"radius_to_the_nearest_nucleus_A": 2.0, "that_atom's_first_distance_from_a_boundary_A": 2}, "at_the_highest_stress": {"radius_to_the_nearest_nucleus_A": 2.2, "that_atom's_first_distance_from_a_boundary_A": 1}, "at_24_percent_not_fully_relaxed": {"radius_to_the_nearest_nucleus_A": 3.0, "that_atom's_first_distance_from_a_boundary_A": 2}}, "largest_sideways_slip_between_neighbours_A": {"at_the_highest_stress": 0.2, "at_24_percent_not_fully_relaxed": 2.2}}}, "the_boundary_with_P": {"strain_percent_and_stress_GPa": {"r²SCAN": [[0.0, 0.9], [3.0, 6.0], [6.0, 9.8], [9.0, 12.2], [9.75, 12.0], [10.5, 9.8], [12.0, 9.6], [15.0, 8.6, "not fully relaxed"], [18.0, 9.5], [21.0, 7.5, "not fully relaxed"]], "PBEsol": [[0.0, 1.1], [3.0, 6.5], [6.0, 10.7], [9.0, 13.5], [10.5, 13.7], [11.25, 11.2], [12.0, 10.8], [15.0, 9.8], [18.0, 10.1], [21.0, 8.7, "not fully relaxed"]], "RPBE": [[0.0, 1.0], [3.0, 4.9], [6.0, 7.9], [7.5, 8.9], [8.25, 9.2], [9.0, 7.6], [12.0, 6.7], [15.0, 6.2]]}, "strength_GPa": {"r²SCAN": 12.2, "PBEsol": 13.7, "RPBE": 9.2}, "r²SCAN_at_the_highest_stress": {"mean_sideways_stress_GPa": 7.6, "shear_stress_on_the_plane_GPa": 0.0}, "r²SCAN_structures": {"most_stretched_bond": {"atoms": "Cu–Cu", "length_A": {"at_0_percent": 2.81, "at_the_highest_stress": 3.35}, "its_nearer_atom_from_a_boundary_A": 0.2}, "roomiest_hole": {"at_0_percent": {"radius_to_the_nearest_nucleus_A": 2.1, "that_atom's_first_distance_from_a_boundary_A": 1}, "at_the_highest_stress": {"radius_to_the_nearest_nucleus_A": 2.2, "that_atom's_first_distance_from_a_boundary_A": 1}, "at_21_percent_not_fully_relaxed": {"radius_to_the_nearest_nucleus_A": 3.1, "that_atom's_first_distance_from_a_boundary_A": 0}}, "largest_sideways_slip_between_neighbours_A": {"at_the_highest_stress": 0.3, "at_21_percent_not_fully_relaxed": 2.1}}}, "result": {"strength_GPa": {"r²SCAN": 12.2, "PBEsol": 13.7, "RPBE": 9.2}, "change_from_the_clean_boundary_percent": {"r²SCAN": -30.2, "PBEsol": -26.1, "RPBE": -27.7}, "agreement": "The methods span 33% of the highest strength. In r²SCAN, PBEsol and RPBE it's weaker than the clean boundary."}, "structure": {"about": "The bicrystal at its highest stress, relaxed in r²SCAN, in Cartesian Å. Its boundaries began near 0.5 and 0.0 of its height.", "cell": [[3.583, 0.0, 0.0], [0.0, 5.665, 0.0], [0.0, 0.0, 25.413]], "atoms": ["Cu 2.69 5.04 0.56", "Cu 0.90 1.01 0.03", "Cu 0.90 3.31 1.09", "Cu 2.69 1.61 1.81", "Cu 0.90 5.56 2.36", "Cu 2.69 3.89 2.94", "Cu 0.90 2.21 3.57", "Cu 2.70 0.52 4.22", "Cu 0.90 4.50 4.79", "Cu 2.70 2.82 5.40", "Cu 0.91 1.14 6.02", "Cu 2.70 5.11 6.63", "Cu 0.91 3.42 7.24", "Cu 2.70 1.73 7.85", "Cu 0.91 5.73 8.47", "Cu 2.70 4.07 9.04", "Cu 0.90 2.30 9.70", "Cu 2.70 0.64 10.44", "Cu 0.90 4.56 10.90", "Cu 0.90 0.63 13.27", "Cu 2.69 4.66 12.74", "Cu 2.69 2.36 13.80", "Cu 0.89 4.07 14.51", "Cu 2.68 0.11 15.07", "Cu 0.89 1.79 15.65", "Cu 2.68 3.47 16.28", "Cu 0.89 5.16 16.93", "Cu 2.68 1.17 17.50", "Cu 0.89 2.85 18.11", "Cu 2.68 4.53 18.73", "Cu 0.89 0.56 19.34", "Cu 2.68 2.25 19.94", "Cu 0.89 3.94 20.56", "Cu 2.68 -0.06 21.17", "Cu 0.89 1.61 21.74", "Cu 2.68 3.37 22.41", "Cu 0.89 5.04 23.15", "Cu 2.68 1.12 23.61", "P 2.69 2.89 11.24", "P 0.89 2.78 23.95"]}, "run_times": ["r²SCAN stresses of the perfect crystal, for its lattice, in VASP (1 atoms): 138 s on 16 vCPUs (AMD EPYC).", "PBEsol stresses of the perfect crystal, for its lattice, in VASP (1 atoms): 50 s on 16 vCPUs (AMD EPYC).", "RPBE stresses of the perfect crystal, for its lattice, in VASP (1 atoms): 86 s on 16 vCPUs (AMD EPYC).", "r²SCAN relaxation in VASP, 21 runs (40 atoms): 963 to 6,742 s each on 32 vCPUs (AMD EPYC, Intel Xeon).", "PBEsol relaxation in VASP, 19 runs (40 atoms): 345 to 6,182 s each on 32 vCPUs (AMD EPYC, Intel Xeon).", "RPBE relaxation in VASP, 17 runs (40 atoms): 528 to 2,500 s each on 32 vCPUs (AMD EPYC, Intel Xeon)."]}